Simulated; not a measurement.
{"series": "Thermal ALD on NiSi₂(111) from Ni(dmap)2", "what_changes": "the co-reactant", "about": "These values are gathered from the members' own records, and the series may have further members that aren't given here. A pair of members is compared in the methods that have both. The methods disagree on it if two put it in opposite orders, each by more than any stated margin, and it's otherwise too close to tell if one is within that margin. Signs are counted likewise. A percentage is null where the mean size is within the margin. Agreement between methods doesn't show that they're right.", "quantities": [{"quantity": "the width of the film's window of self-limited growth up to 400 °C, in K (25 for each temperature in it)", "methods_and_checks": ["Our own mean-field simulations of thermal ALD on one face of the film, every 25 °C from 50 to 650 °C, with rate constants from plane-wave DFT: rev-vdW-DF2's structures and vibrations, and each functional's single points. Doses are 10 Pa of the precursor for 2 s and 100 Pa of each co-reactant for 10 s. optB88-vdW is close kin to rev-vdW-DF2, and RPBE has no dispersion, which can give a molecule a false barrier to landing. The model has only the film's own surface and buries free carbon only where a quantity says so, so it can miss the decomposition that ends a real window. It assumes that by-products never return, so that an uphill cycle can run, that a dose of Si or B limits itself, and that just one layer of a compound film can react in a cycle, and mixes freely. It also assumes that H and a co-reactant's own species don't crowd the precursor's, though in DFT's layers they do. Many windows rest on that, so a note gives rev-vdW-DF2's value with shared crowding where it differs. Each cycle has its own list of steps, whose choice can change a carbon-bearing precursor's growth hundreds of times, and decide whether there is any. A full layer can jam, since a step's products need their whole size in it, which can give a false lack of growth. Growth can be very sensitive to those sizes: making one residue 7% smaller cut one cycle's a hundredfold, and giving fragments that differ only in H their own sizes, in place of one, moved some onsets by over 200 K, in several functionals alike. Growth counts as the film's where it's near its composition, the precursor doesn't go on depositing with its residues, and no one foreign solid stays favoured, with over one atom a nm² of its foreign elements on the face, through all the doses (in unlimited growth, the precursor's) of the last cycle, or of most of the last ones where they swing. One usually is after some dose, so a real film may be impure. Growth doesn't count as self-limited where a longer dose of the precursor, or of a co-reactant with Al or Zn, was found to raise the deposit steeply, to several layers. All four functionals put every checked deposition from a halide, a carbonyl or RuO4 too far uphill, by about half of its enthalpy's mean size, so a lack of growth, or etching, may be false even where they agree. This model missed our pass mark against published processes (70% of each outcome right, and temperatures within 50 K, better than guessing their median and 75% in order). So did an earlier version, whose cases guided its changes. It ran at its own doses, on flat faces, and is fitted to no case, but wasn't built blind to any. Growth counted, self-limited or not, at any temperature that the paper tried, unless one foreign solid stayed favoured. The figures are rev-vdW-DF2's. Its new cases are too few for a pass. Of 6 processes that grew the metal, it grew it in 3, but all of those are just old cases with one more dose. In 6 that grew an oxide or a nitride, it grew no metal, but nothing else either. For 7 precursors, its temperatures of decomposition were a mean 219 K from the published ones (42% of the absolute temperature; +162 K with its sign), or 120 K (23%; +40 K) if their carbon can become graphite, against 85 K for guessing their median. Many of the published ones are only upper bounds, and one is disputed. On the old cases, which are no test of the changes, it grew the metal in 19 of the 24 that did (RPBE in 4, and rev-vdW-DF2 in 2 if every adsorbate crowds every other), and wrongly in 3 of the 11 that didn't. It was off by 78 K (16%; +58 K) in 18 lowest reported temperatures of growth, against 47 K for guessing, and by 267 K (50%; +255 K) in 8 of decomposition, or 126 K (24%; +37 K) with graphite, against 86 K. Temperatures outside 50 to 650 °C count as those ends, and without graphite 9 of the 15 precursors didn't decompose below 650 °C. Most of the processes that grew the metal burn the ligands of Ru, Rh or Ir, and none confirms the model's growth from a chloride, or of a silicide or an aluminide. The model also missed our pass mark on published processes for Co, Cu, Ni, Pt, W and four nitrides, with no silicide or aluminide among them. They were listed beforehand, but the model was then changed after runs on closely related cycles, and a few weren't calculated. In rev-vdW-DF2 it grew the metal in 13 of 15 that did (7 if every adsorbate crowds every other, and 4 in RPBE), though two of those were only a Cu precursor's own decomposition. The count stayed at 13 until more of nitrogen's steps were added, which made it 14, but that came after these results had been seen, so the gain is no test. It grew the metal in just 2 of 12 more that had been set aside as poorer tests. It grew a conducting nitride in 2 of 10 that did, and only from 450 °C. Of 28 that gave an oxide, another nitride or nothing, it wrongly grew the conductor in 11 (4 with that crowding), and nothing in 14. With O₂ or O₃ as the only co-reactant, all 12 processes of Co, Cu, Ni and W really gave oxides, but it gave the metal in 7. It was off by a mean 122 K (23% of the absolute temperature; +89 K with its sign) in 11 lowest reported temperatures of growth, most of all on the nitrides, against 79 K for guessing their median. In 11 temperatures of decomposition, many only bounds and none on Cu or Ni, it was off by 264 K (51%; +264 K), or 135 K (26%; +84 K) with graphite, against 66 K. Those figures count as 650 °C the 2 that didn't grow below that, and the 7 that didn't decompose (1 with graphite)."], "members": [{"member": "Si2Cl6 and then H2", "note": "Any metal from the precursor by itself grows at this compound face's rates, though it would soon cover the face, so such growth may be false. The precursor's carbon has no sink in the model's main runs, so any that stays shuts the face, and limits the growth by assumption. A lack of deposition by the precursor alone, or a window's upper end, is therefore no sign that it's stable. In the other limit, if its carbon can also become graphite with no barrier, which may be too easy, the precursor alone still stops up to 650 °C in rev-vdW-DF2. Other residues, or fragments that don't reach bare C, can still shut the face, so that is no sign of stability either. Growth counts as self-limited at 625 °C in rev-vdW-DF2, though it's unlimited at a lower temperature. Only thresholds tell the two apart, so it may still rise in step with the dose. Near or below the simulated amounts of O*, DFT's layers rebuild the face or react, so their saturation is unsure, and a real face may go on reacting.", "rev-vdW-DF2": 0.0, "r²SCAN+rVV10": 0.0, "optB88-vdW": 0.0, "RPBE": 0.0}, {"member": "Si2H6", "note": "Any metal from the precursor by itself grows at this compound face's rates, though it would soon cover the face, so such growth may be false. The precursor's carbon has no sink in the model's main runs, so any that stays shuts the face, and limits the growth by assumption. A lack of deposition by the precursor alone, or a window's upper end, is therefore no sign that it's stable. In the other limit, if its carbon can also become graphite with no barrier, which may be too easy, the precursor alone still stops up to 650 °C in rev-vdW-DF2. Other residues, or fragments that don't reach bare C, can still shut the face, so that is no sign of stability either. Near or below the simulated amounts of O*, DFT's layers rebuild the face or react, so their saturation is unsure, and a real face may go on reacting.", "rev-vdW-DF2": 0.0, "r²SCAN+rVV10": 0.0, "optB88-vdW": 0.0, "RPBE": 0.0}, {"member": "Si3H8", "note": "Any metal from the precursor by itself grows at this compound face's rates, though it would soon cover the face, so such growth may be false. The precursor's carbon has no sink in the model's main runs, so any that stays shuts the face, and limits the growth by assumption. A lack of deposition by the precursor alone, or a window's upper end, is therefore no sign that it's stable. In the other limit, if its carbon can also become graphite with no barrier, which may be too easy, the precursor alone still stops up to 650 °C in rev-vdW-DF2. Other residues, or fragments that don't reach bare C, can still shut the face, so that is no sign of stability either. Near or below the simulated amounts of O*, DFT's layers rebuild the face or react, so their saturation is unsure, and a real face may go on reacting.", "rev-vdW-DF2": 0.0, "r²SCAN+rVV10": 0.0, "optB88-vdW": 0.0, "RPBE": 0.0}, {"member": "SiCl4 and then H2", "note": "Any metal from the precursor by itself grows at this compound face's rates, though it would soon cover the face, so such growth may be false. The precursor's carbon has no sink in the model's main runs, so any that stays shuts the face, and limits the growth by assumption. A lack of deposition by the precursor alone, or a window's upper end, is therefore no sign that it's stable. In the other limit, if its carbon can also become graphite with no barrier, which may be too easy, the precursor alone still stops up to 650 °C in rev-vdW-DF2. Other residues, or fragments that don't reach bare C, can still shut the face, so that is no sign of stability either. Growth counts as self-limited at 600 to 625 °C in rev-vdW-DF2, though it's unlimited at a lower temperature. Only thresholds tell the two apart, so it may still rise in step with the dose. Near or below the simulated amounts of O*, DFT's layers rebuild the face or react, so their saturation is unsure, and a real face may go on reacting.", "rev-vdW-DF2": 0.0, "r²SCAN+rVV10": 0.0, "optB88-vdW": 0.0, "RPBE": 0.0}, {"member": "SiH2Cl2", "note": "Any metal from the precursor by itself grows at this compound face's rates, though it would soon cover the face, so such growth may be false. The precursor's carbon has no sink in the model's main runs, so any that stays shuts the face, and limits the growth by assumption. A lack of deposition by the precursor alone, or a window's upper end, is therefore no sign that it's stable. In the other limit, if its carbon can also become graphite with no barrier, which may be too easy, the precursor alone still stops up to 650 °C in rev-vdW-DF2. Other residues, or fragments that don't reach bare C, can still shut the face, so that is no sign of stability either. Near or below the simulated amounts of Cl* and O*, DFT's layers rebuild the face or react, so their saturation is unsure, and a real face may go on reacting.", "rev-vdW-DF2": 0.0, "r²SCAN+rVV10": 0.0, "optB88-vdW": 0.0, "RPBE": 0.0}, {"member": "SiH2I2", "note": "Any metal from the precursor by itself grows at this compound face's rates, though it would soon cover the face, so such growth may be false. The precursor's carbon has no sink in the model's main runs, so any that stays shuts the face, and limits the growth by assumption. A lack of deposition by the precursor alone, or a window's upper end, is therefore no sign that it's stable. In the other limit, if its carbon can also become graphite with no barrier, which may be too easy, the precursor alone still stops up to 650 °C in rev-vdW-DF2. Other residues, or fragments that don't reach bare C, can still shut the face, so that is no sign of stability either. Near or below the simulated amounts of O*, DFT's layers rebuild the face or react, so their saturation is unsure, and a real face may go on reacting.", "rev-vdW-DF2": 0.0, "r²SCAN+rVV10": 0.0, "optB88-vdW": 0.0, "RPBE": 0.0}, {"member": "SiH3CH3", "note": "Any metal from the precursor by itself grows at this compound face's rates, though it would soon cover the face, so such growth may be false. The precursor's carbon has no sink in the model's main runs, so any that stays shuts the face, and limits the growth by assumption. A lack of deposition by the precursor alone, or a window's upper end, is therefore no sign that it's stable. In the other limit, if its carbon can also become graphite with no barrier, which may be too easy, the precursor alone still stops up to 650 °C in rev-vdW-DF2. Other residues, or fragments that don't reach bare C, can still shut the face, so that is no sign of stability either. Near or below the simulated amounts of O*, DFT's layers rebuild the face or react, so their saturation is unsure, and a real face may go on reacting.", "rev-vdW-DF2": 0.0, "r²SCAN+rVV10": 0.0, "optB88-vdW": 0.0, "RPBE": 0.0}, {"member": "SiH3Cl", "note": "Any metal from the precursor by itself grows at this compound face's rates, though it would soon cover the face, so such growth may be false. The precursor's carbon has no sink in the model's main runs, so any that stays shuts the face, and limits the growth by assumption. A lack of deposition by the precursor alone, or a window's upper end, is therefore no sign that it's stable. In the other limit, if its carbon can also become graphite with no barrier, which may be too easy, the precursor alone still stops up to 650 °C in rev-vdW-DF2. Other residues, or fragments that don't reach bare C, can still shut the face, so that is no sign of stability either. Near or below the simulated amounts of O*, DFT's layers rebuild the face or react, so their saturation is unsure, and a real face may go on reacting.", "rev-vdW-DF2": 0.0, "r²SCAN+rVV10": 0.0, "optB88-vdW": 0.0, "RPBE": 0.0}, {"member": "SiH3N(CH3)2", "note": "Any metal from the precursor by itself grows at this compound face's rates, though it would soon cover the face, so such growth may be false. The precursor's carbon has no sink in the model's main runs, so any that stays shuts the face, and limits the growth by assumption. A lack of deposition by the precursor alone, or a window's upper end, is therefore no sign that it's stable. In the other limit, if its carbon can also become graphite with no barrier, which may be too easy, the precursor alone still stops up to 650 °C in rev-vdW-DF2. Other residues, or fragments that don't reach bare C, can still shut the face, so that is no sign of stability either. Near or below the simulated amounts of O*, DFT's layers rebuild the face or react, so their saturation is unsure, and a real face may go on reacting.", "rev-vdW-DF2": 0.0, "r²SCAN+rVV10": 0.0, "optB88-vdW": 0.0, "RPBE": 0.0}, {"member": "SiH4", "note": "Any metal from the precursor by itself grows at this compound face's rates, though it would soon cover the face, so such growth may be false. The precursor's carbon has no sink in the model's main runs, so any that stays shuts the face, and limits the growth by assumption. A lack of deposition by the precursor alone, or a window's upper end, is therefore no sign that it's stable. In the other limit, if its carbon can also become graphite with no barrier, which may be too easy, the precursor alone still stops up to 650 °C in rev-vdW-DF2. Other residues, or fragments that don't reach bare C, can still shut the face, so that is no sign of stability either. Near or below the simulated amounts of O*, DFT's layers rebuild the face or react, so their saturation is unsure, and a real face may go on reacting.", "rev-vdW-DF2": 0.0, "r²SCAN+rVV10": 0.0, "optB88-vdW": 0.0, "RPBE": 0.0}, {"member": "SiH4 and then H2", "note": "Any metal from the precursor by itself grows at this compound face's rates, though it would soon cover the face, so such growth may be false. The precursor's carbon has no sink in the model's main runs, so any that stays shuts the face, and limits the growth by assumption. A lack of deposition by the precursor alone, or a window's upper end, is therefore no sign that it's stable. In the other limit, if its carbon can also become graphite with no barrier, which may be too easy, the precursor alone still stops up to 650 °C in rev-vdW-DF2. Other residues, or fragments that don't reach bare C, can still shut the face, so that is no sign of stability either. At 225 °C in optB88-vdW the cycles don't settle, but swing, and their mean is given. Such swings need the model's uniform layer, and may not be real. Near or below the simulated amounts of O*, DFT's layers rebuild the face or react, so their saturation is unsure, and a real face may go on reacting.", "rev-vdW-DF2": 0.0, "r²SCAN+rVV10": 0.0, "optB88-vdW": 0.0, "RPBE": 0.0}, {"member": "SiHCl3 and then H2", "note": "Any metal from the precursor by itself grows at this compound face's rates, though it would soon cover the face, so such growth may be false. The precursor's carbon has no sink in the model's main runs, so any that stays shuts the face, and limits the growth by assumption. A lack of deposition by the precursor alone, or a window's upper end, is therefore no sign that it's stable. In the other limit, if its carbon can also become graphite with no barrier, which may be too easy, the precursor alone still stops up to 650 °C in rev-vdW-DF2. Other residues, or fragments that don't reach bare C, can still shut the face, so that is no sign of stability either. Near or below the simulated amounts of Cl* and O*, DFT's layers rebuild the face or react, so their saturation is unsure, and a real face may go on reacting.", "rev-vdW-DF2": 0.0, "r²SCAN+rVV10": 0.0, "optB88-vdW": 0.0, "RPBE": 0.0}], "agreement": {"margin": 25.0, "all methods but RPBE": {"on_each_member's_sign": {"agree": 0, "disagree": 0, "too_close_to_tell": 12}, "on_each_pair's_order": {"agree": 0, "disagree": 0, "too_close_to_tell": 66}}, "all methods": {"on_each_member's_sign": {"agree": 0, "disagree": 0, "too_close_to_tell": 12}, "on_each_pair's_order": {"agree": 0, "disagree": 0, "too_close_to_tell": 66}}, "r²SCAN+rVV10 against rev-vdW-DF2": {"on_each_member's_sign": {"agree": 0, "disagree": 0, "too_close_to_tell": 12}, "on_each_pair's_order": {"agree": 0, "disagree": 0, "too_close_to_tell": 66}, "mean_difference": 0.0, "mean_absolute_difference_as_percent_of_the_mean_size": null, "mean_absolute_difference_in_changes_between_members_as_percent_of_their_mean_size": null}, "optB88-vdW against rev-vdW-DF2": {"on_each_member's_sign": {"agree": 0, "disagree": 0, "too_close_to_tell": 12}, "on_each_pair's_order": {"agree": 0, "disagree": 0, "too_close_to_tell": 66}, "mean_difference": 0.0, "mean_absolute_difference_as_percent_of_the_mean_size": null, "mean_absolute_difference_in_changes_between_members_as_percent_of_their_mean_size": null}, "RPBE against rev-vdW-DF2": {"on_each_member's_sign": {"agree": 0, "disagree": 0, "too_close_to_tell": 12}, "on_each_pair's_order": {"agree": 0, "disagree": 0, "too_close_to_tell": 66}, "mean_difference": 0.0, "mean_absolute_difference_as_percent_of_the_mean_size": null, "mean_absolute_difference_in_changes_between_members_as_percent_of_their_mean_size": null}}}]}